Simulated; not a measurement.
{"formula": "GdCoH6", "space_group": "R-3m", "property": "effective masses", "method": {"name": "r²SCAN without spin–orbit coupling or phonons, as the bare bands' conductivity masses, averaged over each edge's carriers at 300 K", "program": "The DFT code and BoltzTraP2 26.3.1", "known_error": "We have no test on magnets, whose masses depend strongly on the functional."}, "notes": ["A carrier's mass is the harmonic mean over directions.", "The distance to the next band is the least at one k-point, among the states within 0.1 eV of the edge.", "The masses are averaged over magnetic domains.", "Spin–orbit coupling on its heavy atoms can change the masses markedly.", "The moments are held in their order, which a real crystal may have lost at 300 K. Another order, even of nearly the same energy, can halve or double a heavy mass.", "The remaining notes are on the crystal's structure and ground state.", "The gap in r²SCAN is typically 20 to 30% too narrow, by our tests.", "r²SCAN can choose the wrong magnetic order, or give one to a crystal that really has none."], "structure": {"cell": {"a": 4.337, "c": 11.093}, "sites": [["Gd", "3a", 0, 0, 0], ["Co", "3b", 0, 0, 0.5], ["H", "18h", 0.1661, 0.8339, 0.2415]], "relaxed_in": "r²SCAN", "starting_structure": "a guess, made by putting other elements into another crystal's structure, and relaxing or resizing it with learned potentials"}, "values": {"electron_mass_mₑ": 0.75, "electron_masses_by_direction_mₑ": {"in the ab plane": 0.74, "along c": 0.78}, "electron_density_of_states_mass_mₑ": 2.5, "effective_density_of_conduction_states_at_300_K_per_cm3": 1e+20, "distance_to_the_next_conduction_band_of_its_spin_eV": 0.58, "hole_mass_mₑ": 1.2, "hole_masses_by_direction_mₑ": {"in the ab plane": 1.3, "along c": 1.1}, "hole_density_of_states_mass_mₑ": 1.9, "effective_density_of_valence_states_at_300_K_per_cm3": 6.3e+19, "distance_to_the_next_valence_band_of_its_spin_eV": 0.0}, "ground_state": {"method": "r²SCAN", "program": "dft", "energy_above_hull_meV_per_atom": 0, "magnetic_order": "antiferromagnetic"}, "notes_on_the_results": {"notes": ["Two bands of one spin meet at the valence top, to within 5 meV.", "The magnetic cell is twice as large as the crystal's primitive cell. That folds the bands, so the next band can be the same one, brought from another wavevector."]}, "run_times": {"this_property": ["r²SCAN single point with band energies, 5 runs (16 atoms, 392 k-points, spin-polarised): from 13 s to 32 s (both of those: bands at 320 k-points) on 16 vCPUs, summing to 1.7 min.", "BoltzTraP2, band interpolation and Boltzmann transport (16 atoms, 16 bands, 662 irreducible k-points): 17 s on 4 vCPUs (AMD EPYC).", "Together these used 28 vCPU-minutes."]}}